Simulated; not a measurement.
{"formula": "MgZn3(CO3)4", "space_group": "R-3", "property": "dielectric response", "method": {"name": "r²SCAN perturbation theory, at 0 K", "program": "dft", "known_error": "In our tests against measurements, in r²SCAN, electronic permittivities of main-group and closed-shell compounds were typically 4% too high (65 crystals), and static ones under 20 were 4% off (85, mostly measured at room temperature)."}, "notes": ["The indices and the reflectance, at normal incidence, hold well below the gap and above the vibrations, and the polarisability is by Clausius and Mossotti's relation. A single permittivity is a mean over directions, and the single index and the reflectance follow from the mean electronic permittivity. The principal indices are listed lowest first, and the birefringence is their spread.", "Tensors have x along a and y in the plane of a and b, and a Born tensor is that of the atom at its site's listed position, with a row for each direction of the field. An element's sites are numbered in the structure's order.", "The listed frequencies are harmonic, at Γ and transverse, with each degenerate set given once. Stability away from Γ wasn't calculated.", "The remaining notes are on the crystal's structure and ground state.", "The gap in r²SCAN is typically 20 to 30% too narrow, by our tests."], "values": {"static_permittivity": 8.79, "electronic_permittivity": 3.09, "ionic_permittivity": 5.7, "refractive_index": 1.76, "principal_refractive_indices": [1.609, 1.827, 1.827], "birefringence": 0.218, "reflectance_below_the_gap": 0.075, "electronic_polarisability_Å3_per_formula_unit": 18.3, "static_permittivity_tensor": [[9.35, 0, 0], [0, 9.35, 0], [0, 0, 7.68]], "electronic_permittivity_tensor": [[3.34, 0, 0], [0, 3.34, 0], [0, 0, 2.59]], "born_charges_e": [{"site": "Mg", "mean": 2.31, "tensor": [[2.31, 0.23, 0], [-0.23, 2.31, 0], [0, 0, 2.33]]}, {"site": "Zn1", "mean": 2.47, "tensor": [[2.57, 0.25, 0], [-0.25, 2.57, 0], [0, 0, 2.27]]}, {"site": "Zn2", "mean": 2.47, "tensor": [[2.56, -0.27, 0], [0.27, 2.56, 0], [0, 0, 2.29]]}, {"site": "C1", "mean": 2.35, "tensor": [[3.35, 0, 0], [0, 3.35, 0], [0, 0, 0.36]]}, {"site": "C2", "mean": 2.31, "tensor": [[3.22, 0.26, 0], [-0.26, 3.22, 0], [0, 0, 0.48]]}, {"site": "O1", "mean": -1.61, "tensor": [[-1.62, 0.62, -0.25], [0.62, -2.33, -0.14], [-0.16, -0.09, -0.88]]}, {"site": "O2", "mean": -1.57, "tensor": [[-1.51, 0.48, -0.14], [0.62, -2.26, -0.18], [-0.13, -0.09, -0.93]]}], "infrared_active_frequencies_cm-1": [111, 163, 175, 193, 199, 254, 256, 292, 304, 349, 356, 429, 733, 740, 851, 870, 1098, 1103, 1411, 1427], "permittivity_that_each_adds": [0.05, 1.3, 0.56, 0.11, 1.65, 0.02, 0.11, 0.5, 0.0, 0.19, 0.58, 0.04, 0.0, 0.02, 0.04, 0.0, 0.0, 0.0, 0.34, 0.19], "other_optical_frequencies_cm-1": [107, 169, 202, 213, 271, 299, 306, 318, 378, 400, 727, 735, 859, 870, 1098, 1101, 1415, 1436], "highest_polar_longitudinal_frequency_cm-1": 1584}, "structure": {"cell": {"a": 4.647, "c": 29.899}, "sites": [["Mg", "3a", 0, 0, 0], ["Zn", "3b", 0, 0, 0.5], ["Zn", "6c", 0, 0, 0.2502], ["C", "6c", 0, 0, 0.125], ["C", "6c", 0, 0, 0.375], ["O", "18f", 0.0003, 0.2767, 0.875], ["O", "18f", 0.0041, 0.7256, 0.6251]], "relaxed_in": "r²SCAN", "starting_structure": "a guess, made by putting other elements into another crystal's structure, and relaxing or resizing it with learned potentials"}, "ground_state": {"method": "r²SCAN", "program": "dft", "energy_above_hull_meV_per_atom": 0, "magnetic_order": "none"}, "notes_on_the_results": {"notes": ["Of the 5.70 that the ions add to the mean permittivity, 1.65 comes from the vibration at 199 cm⁻¹ (kinetic energy 59% O and 35% Zn), 1.30 from that at 163 cm⁻¹ (47% O and 46% Zn) and 0.58 from that at 356 cm⁻¹ (61% Mg and 36% O). The polar vibrations' mean frequency, weighted by what each adds and taken over inverse squares, is 211 cm⁻¹.", "The lowest optical vibration's kinetic energy is 64% Zn and 29% O, and the highest one's 75% C and 25% O.", "The structure's symmetry forbids piezoelectricity."]}, "run_times": {"this_property": ["r²SCAN DFPT Γ-point phonons, permittivity and Born charges with their ground state (20 atoms, 50 k-points, further k-points of its own for the field's response): 26 s on 16 vCPUs (AMD EPYC)."]}}